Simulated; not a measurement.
{"film": "amorphous In–Ga–Zn oxide (In:Ga:Zn = 1:3:2)", "defect": "one F in place of an O", "series": "F atoms in place of O in amorphous In–Ga–Zn oxide (In:Ga:Zn = 1:3:2), from site to site", "method": "Plane-wave PAW DFT in our DFT code, at the one k-point (¼, ¼, ¼) and at the film's own fixed lattice. r²SCAN found the structures, with the middle of a smooth cutoff at 330 eV in the searches and then at 540 eV. HSE06, DD-PBE0 and HISS are single points at those structures, at 510 eV. DD-PBE0 has 1/ε∞ = 0.294 of exact exchange, by the film's calculated ε∞, and HISS is a double range-separated hybrid. An even number of electrons was relaxed without spin, and then tested for a lower magnetic state in r²SCAN, but not in the hybrids. \"HSE06, relaxed\" is no single point, but has each structure converged again in HSE06. At each charge DFT relaxed starting structures about the site. Where a first round of those gave a form of the wanted sort, with an even number of electrons, a learned potential proposed more. The lowest form of that sort was taken, which needn't be the lowest in the cell. Where hops were searched, it then settled, step by step, into any lower minimum that it reaches with its charge kept, either over less than 0.2 eV or, if that minimum is no hop away, by a way no higher than its lowest hop. The film wasn't annealed about it. At +1 it's the ion F⁻ at the chosen O's site, or within 2.5 Å of it. At −1, r²SCAN searched for a form that traps two further electrons on metals, of which one lies within 4.2 Å of that site or of the ion. Where there is none, or the level (+1/−1) lies over the conduction edge, it's a shallow donor as far as this search shows, and any such trap is at most metastable. Its starts had the ion at or beside its site, so that form and level are for an ion that has had no time to diffuse away. Parting into a neutral vacancy and a distant ion is often lower, and is estimated apart, where both were calculated. That adds the vacancy's formation energy to that of the added ion that is its cell's lowest in r²SCAN, with no interaction or barrier. Charge 0 wasn't searched, since all three traps of one electron that we tested gave it to the band in a larger cell. A hop moves the defect by over 1.5 Å, or changes which anions are bonded to each other. It keeps its charge all the way, and in r²SCAN has a barrier back of at least 0.15 eV. Ways on which the charge leaves for a band weren't aimed at, and don't count. A move of under 2.5 Å counts only if the ion both loses a metal and gains one. Changing places with an O was hardly searched. A hop may only cross the void that it's in, and leaving that can take several times as much, so the lowest doesn't show how mobile it is. Its hops were aimed at places between the film's atoms. Most leave its own site vacant, though an O may move in. Those by way of a second vacancy, which may be far lower, weren't searched. A hop's barrier is r²SCAN's highest saddle over the start, with no zero-point energy or correction for images. Where it has several, those within 0.1 eV of that one were tested too, and some lower ones, as where its prefactor is large. Its rate adds the waiting time over any of them that lengthens the wait by a quarter or more in some method. An untested one may still be the slowest. A rate is along that one way, and counts no time in any minimum but the start. A hop's end may fall further. A single hop may be undone, so these aren't the activation energies of diffusion. Climbing-image nudged elastic bands (NEBs) ran towards the likeliest neighbouring minima. A saddle was sought at each hump, and any that converged was relaxed down both sides, until saddles, or NEBs with no hump, joined the two ends, or a few rounds had run. The lowest hops found are given, with each sort of end in turn. Rates are from harmonic transition-state theory with quantum modes and no thermal expansion, times Skodje and Truhlar's tunnelling factor for a parabolic barrier. A prefactor is one saddle's rate divided by exp(−barrier/kT), so it includes the zero-point energy, which the barrier leaves out. Every method's rate has r²SCAN's prefactor, in which any other mode within 15 cm⁻¹ of zero counts as 15. The modes are the whole cell's, at the lower cutoff. Structures and charges are r²SCAN's. A way that was still unjoined after a few rounds of NEBs was dropped, unless those put it under every joined hop, in which case more were run. In, Ga and Zn count as bonded to O, F or N within 2.65, 2.35 and 2.5 Å, and to Cl within 0.35 more. Two anions are bonded within 2.1 Å, or 2.3 with Cl. A metal's count of O leaves out an added O₂. Its bond to O is broken or made if it passes that length by 0.15 Å on both sides.", "film's_making": "The film is modelled by 8 cubic, periodic and stoichiometric cells of 168 atoms, with no surface and no hydrogen of their own. A learned potential cooled each from a melt, at 10 K/ps from 1,900 to 700 K, at no pressure. r²SCAN relaxed the cells to zero pressure, though a cube keeps a shear stress of about 1 GPa, and aged them: it put a vacancy (neutral, and +2) or a proton at each O, or a hydride beside each metal atom, relaxed, undid that and relaxed again, and kept any form that was over 0.04 eV lower with no O–O or metal–metal bond. A wider search can still find lower ones. A sputtered or ALD film isn't made so, and its structure may differ.", "known_errors": "At 14 sites of seven such defects in two compositions, r²SCAN's search was repeated with about twice the starts and paths. Two, of F and Cl in an O's place, found lower starts and hadn't ended. Of the others' 14 lowest barriers, eight stayed within 0.05 eV, and six fell, by 3 to 23%, so a lower hop is often missed. Converged again in cells four times as large, in r²SCAN at the lower cutoff, 13 barriers moved by 0.06 eV (root mean square; 4% of their mean), and one of them by about 20%. Another, which moves 26 atoms, didn't converge there. At the same structures, 94 r²SCAN barriers, none of them O₂'s, differed in VASP by 0.05 eV (root mean square; 4% of their mean), and the oxide ion's by 9%. Against the RPA at the same structures, 131 barriers of F, Cl, N₂ and the oxide ion differed by 8% in r²SCAN, 4% in HSE06, 5% in DD-PBE0 and 14% in HISS (root mean squares, over their mean of 1.3 eV). These defects' prefactors weren't tested, and nor was the harmonic approximation.", "lab_check": "We know of no measured barrier or rate that is surely this defect's, so these values are unchecked.", "cell": {"atoms": "In12 Ga36 Zn24 O96", "side_Å": 12.92, "film's_density_g/cm³": 5.48}, "site": "cell 4, site 145 (In2Ga), an O that was chosen at random, apart from its cell's others", "charges": [{"charge": "+1", "start": {"it_is": "a fluoride ion", "its_anions": [{"atom": "F", "its_metals_(and_how_many_O_each_has)": "Ga at 1.98 Å (4 O), In at 2.24 Å (4 O), In at 2.29 Å (5 O)", "Bader_charge_e": -0.79}]}, "search": "18 relaxations at neighbouring places, 15 NEBs and 18 saddles, some of which may be the same", "hops": [{"hop": "F moves to another place", "its_move_Å": 2.94, "its_metals": {"kept": "Ga", "lost": "In2", "gained": "Ga"}, "from_its_site_at_the_start_and_the_end_Å": [0.1, 2.9], "an_O_ends_within_1_Å_of_where_it_was": true, "saddles_on_the_way": 3, "film's_change": {"furthest_move": "F by 2.94 Å", "move_over_0.5_Å": "1 F, 2 O and 1 Ga", "bonds_broken": "1 Ga–O and 1 Zn–O", "bonds_made": "2 In–O and 1 Ga–O"}, "saddle": {"its_unstable_mode_moves_most": "F", "its_anions": [{"atom": "F", "its_metals_(and_how_many_O_each_has)": "Ga at 1.92 Å (4 O), In at 2.23 Å (4 O)", "Bader_charge_e": -0.79}], "atoms_within_3.5_Å_of_the_moving_F_xyz": "F 0.00 0.00 0.00; Ga -0.48 1.82 0.35; In -0.59 -0.36 -2.12; O -0.45 1.78 -1.56; O -0.56 1.13 2.09; O -0.03 -2.13 -1.30; Zn 0.54 -2.68 0.67; O 2.11 -1.51 1.20; Ga -1.23 -0.52 2.61; O 2.55 1.40 1.53; O -0.76 -2.26 2.28; Ga 3.25 -0.13 0.73; Zn 1.19 1.06 2.93", "imaginary_wavenumber_cm⁻¹": 106}, "end": {"it_is": "a fluoride ion", "its_anions": [{"atom": "F", "its_metals_(and_how_many_O_each_has)": "Ga at 1.89 Å (3 O), Ga at 2.25 Å (4 O)", "Bader_charge_e": -0.82}]}, "end_over_the_start_eV": {"r²SCAN": 0.45, "HSE06": 0.48, "DD-PBE0": 0.52, "HISS": 0.62, "HSE06, relaxed": 0.48}, "barrier_eV": {"r²SCAN": 1.46, "HSE06": 1.5, "DD-PBE0": 1.56, "HISS": 1.71, "HSE06, relaxed": 1.5}, "barrier's_range_across_methods": {"eV": 0.25, "percent_of_their_mean": 16}, "zero-point_change_eV": -0.05, "rates": {"100 °C": {"prefactor_THz": 42.0, "log10_of_the_rate_per_second": {"r²SCAN": -6.1, "HSE06": -6.7, "DD-PBE0": -7.5, "HISS": -9.5, "HSE06, relaxed": -6.6}, "range_in_decades": 3.4}, "250 °C": {"prefactor_THz": 34.0, "log10_of_the_rate_per_second": {"r²SCAN": -0.5, "HSE06": -0.9, "DD-PBE0": -1.5, "HISS": -3.0, "HSE06, relaxed": -0.9}, "range_in_decades": 2.4}, "400 °C": {"prefactor_THz": 31.0, "log10_of_the_rate_per_second": {"r²SCAN": 2.6, "HSE06": 2.2, "DD-PBE0": 1.8, "HISS": 0.7, "HSE06, relaxed": 2.3}, "range_in_decades": 1.9}}}], "barriers_of_the_other_hops_that_were_found,_in_r²SCAN_at_the_lower_cutoff_eV": [2.04, 2.09, 2.09, 2.1]}], "note_on_the_runs": "A run of rough relaxations has up to four, with the time of all and the steps of the longest.", "run_times": ["rough r²SCAN relaxations of a search, in our DFT code, 5 runs (168 atoms): 313 to 873 s each on 4 vCPUs (AMD EPYC, Intel Xeon).", "rough r²SCAN bands, with their saddles and descents, in our DFT code, 15 runs (168 atoms): 600 to 4,358 s each on 4 vCPUs (AMD EPYC, Intel Xeon).", "r²SCAN saddle search and single point, in our DFT code (168 atoms): 413 s on 8 vCPUs (Intel Xeon).", "single points in HSE06, DD-PBE0, HISS, with the search for lower states, in our DFT code (168 atoms): 825 s on 16 vCPUs (AMD EPYC).", "HSE06 saddle search and single point, in our DFT code (168 atoms): 30 s on one H100.", "r²SCAN relaxation and single point, in our DFT code (168 atoms): 236 s on 8 vCPUs (AMD EPYC).", "single points in HSE06, DD-PBE0, HISS, with the search for lower states, in our DFT code (168 atoms): 54 s on one H100.", "HSE06 relaxation and single point, in our DFT code (168 atoms): 23 s on one H100.", "the whole cell's rough r²SCAN force constants, by finite differences, in our DFT code, 2 runs (168 atoms): 222 to 225 s each on one H100."]}